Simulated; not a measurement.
{"material": "P-4m2 HgCdTe₂(001) [zincblende (100)] on Pm-3m SrZrO₃(100)", "family": "junctions of semiconductors and insulators", "design": {"substrate": "SrZrO3 Pm-3m", "film": "HgCdTe2", "fit": 1}, "method": "One abrupt interface between two stoichiometric slabs in vacuum, at 0 K, with the film strained to the substrate. Indices are on the axes of each space group's standard setting. Each crystal was relaxed beforehand in r²SCAN+rVV10 in VASP. The learned potential PET-MAD ranked its faces and endings, and with D3 chose the arrangement, and but for magnetic metals and some other magnets set the film's thinning and inner displacements and each slab's far face, which DFT holds as they are. r²SCAN+rVV10 in our DFT code (PAW, 480 eV, dipole correction) relaxed up to 6 Å on each side of the interface, and the same atoms of each slab alone, for up to three pairs of endings. The values are those of the pair with the highest work of separation less the cost of its two cuts, which is the potential's less what the bare slabs gain in DFT. Band edges are those of the unstrained bulk crystals in HSE06, plus any spin–orbit shift from r²SCAN in VASP, lined up by the atoms' potentials in each slab's middle, and followed to the interface along any field there.", "check_against_measurements": {"summary": "The valence offsets were compared with published measurements on 103 pairs, whatever face was measured, and the conduction offsets on 40, many of them derived from measured gaps. They were 0.91 and 0.93 eV off (root mean square). Half of the valence offsets were within 0.38 eV, but 19 missed by over 1 eV, and the worst by 3.9 eV. Sorted afterwards, those with a face that is said to be made neutral by a partly filled plane, or with a warning of a field, did no better than predicting no change, and those with a gap of over 6 eV were about 1.2 eV off. The work and the dipole are unchecked. About a fifth of the library was added after this comparison: most of its magnets, ordered alloys and semimetals, every crystal of over 24 atoms, and those with Pr, Nd or a noble gas.", "properties": {"valence offset": {"bar": "missed, with a mean error in a change of 0.92 eV, against a bar of 0.35 and 1.76 for predicting no change", "least_change_taken_as_resolved": "0.95 eV"}, "conduction offset": {"bar": "missed, with a mean error in a change of 0.70 eV, against a bar of 0.35 and 1.42 for predicting no change", "least_change_taken_as_resolved": "0.95 eV"}}}, "warnings": ["Spin–orbit coupling may close or invert HgCdTe₂'s gap, which these edges don't allow for, so they may be out by a few tenths of an eV.", "Under this face, HgCdTe₂'s ordered cell has planes with unlike shares of Hg and Cd, where a random alloy's are alike. So its bare levels and the values belong to this ordering and ending, and needn't be the alloy's.", "HgCdTe₂ is a small ordered cell, which stands for a crystal whose mixed atoms are usually disordered. Its gap and band edges may differ from a random one's by a few tenths of an eV.", "Nothing tests how far the two crystals would react in time, or whether this interface could be grown. Other faces, endings or oxygen contents can give very different values."], "caution": "Some of these results are doubtful; see the notes after them.", "substrate": {"formula": "SrZrO3", "space_group": "Pm-3m", "lattice_lengths_A": [4.14, 4.14, 4.14], "face": "(100)", "cells_in_the_ending": 1, "outer_planes_before_relaxing": "SrO, ZrO₂ at 2.1 Å", "on_the_relaxed_bare_face": "each element's outermost atom lies at a depth of 0.0 Å for O, 0.2 Å for Sr and 1.9 Å for Zr", "hse06_gap_eV": 4.85, "r2scan_rvv10_gap_without_spin_orbit_coupling_eV": 3.9, "spin_orbit_coupling_included": true, "bare_ionisation_energy_eV": 5.25, "bare_electron_affinity_eV": 0.4}, "film": {"formula": "HgCdTe2", "space_group": "P-4m2", "lattice_lengths_A": [4.609, 4.609, 6.555], "face": "(001)", "cells_in_the_ending": 2, "outer_planes_before_relaxing": "Hg, Te₂ at 1.6 Å", "on_the_relaxed_bare_face": "each element's outermost atom lies at a depth of 0.0 Å for Hg, 0.1 Å for Te and 1.8 Å for Cd", "note": "The lattice lengths are the unstrained crystal's, and the bare levels the strained film's.", "hse06_gap_eV": 0.43, "r2scan_rvv10_gap_without_spin_orbit_coupling_eV": 0.29, "spin_orbit_coupling_included": true, "bare_ionisation_energy_eV": 5.08, "bare_electron_affinity_eV": 4.65}, "fit": "4 cells of HgCdTe₂(001) on 5 of SrZrO₃(100), with [010] along [012], in 85.7 Å² and 189 atoms; the film is strained by +0.4% and +0.4% in the plane and −0.6% along its normal", "values": {"valence_offset_eV": 1.58, "conduction_offset_eV": -2.84, "work_of_separation_J_per_m2": 0.5, "shortest_distance_across_A": 2.32, "interface_dipole_eV": 1.41, "alignment": "straddling (type I), with the lower conduction edge in HgCdTe₂ and the higher valence edge in HgCdTe₂"}, "standard_errors": {}, "definitions": {"valence_offset_eV": "The film's valence edge less the substrate's.", "conduction_offset_eV": "The film's conduction edge less the substrate's.", "work_of_separation_J_per_m2": "The energy to part the interface into two relaxed slabs, with the film still strained.", "shortest_distance_across_A": "The shortest distance between an atom of the substrate and one of the film.", "interface_dipole_eV": "How far joining raises the film's levels against the substrate's, from where a common vacuum level puts them."}, "search": ["the learned potential PET-MAD, with D3's dispersion, relaxed 32 placings of 2 pairs of endings, and has a work of separation of 0.55 J/m² for this one", "SrZrO₃ ends, before relaxing and in one cell of its face, in SrO, ZrO₂ at 2.1 Å", "HgCdTe₂(001) is made neutral by a partly filled outer plane, and ends, before relaxing and in 2 cells of its face, in Hg, Te₂ at 1.6 Å", "HgCdTe₂'s indices are on its ordered cell's axes, and its (001) is the (100) face of its parent zincblende"], "other_endings": ["in the same DFT with SrZrO₃ ending in ZrO₂, SrO at 2.1 Å, which ranks 0.03 J/m² behind: valence offset +1.86 eV, conduction offset −2.55 eV, dipole +0.80 eV and work of separation 0.51 J/m², with a bare ionisation energy of 6.15 eV for SrZrO₃ and Hg–O nearest across (its joined cell's furthest atom, of Hg, moved 1.29 Å; less sure, for a rearranged joined cell and a rearranged bare slab)"], "bonding": "shortest distance across 2.32 Å (Hg–O, the film's atom first); contacts within 1.17 times their covalent radii and 0.7 Å of both atoms' shortest: Hg–O 1.2 per nm² at 2.32 Å, Te–Sr 5.8 per nm² at 3.39–3.82 Å", "structure": {"cell_A": [[4.14, 8.28, 0.0], [-8.28, 4.14, 0.0], [0.0, 0.0, 57.6]], "symbols": "Zr O O Sr O Zr O O Sr O Zr O O Sr O Zr O O Sr O Zr O O Sr O Zr O O Sr O Zr O O Sr O Zr O O Sr O Zr O O Sr O Zr O O Sr O Zr O O Sr O Zr O O Sr O Zr O O Sr O Zr O O Sr O Zr O O Sr O Zr O O Sr O Zr O O Sr O Zr O O Sr O Zr O O Sr O Zr O O Sr O Zr O O Sr O Zr O O Sr O Zr O O Sr O Zr O O Sr O Zr O O Sr O Hg Te Te Cd Cd Te Te Hg Hg Te Te Cd Cd Te Te Hg Hg Te Te Cd Cd Te Te Hg Hg Te Te Cd Cd Te Te Hg Hg Te Te Cd Cd Te Te Hg Hg Te Te Cd Cd Te Te Hg Hg Te Te Cd Cd Te Te Hg Hg Te Te Cd Cd Te Te Hg", "substrate_atoms": 125, "positions_from_the_learned_potential_A": [[-2.07, 6.2, 6.6], [-4.14, 6.2, 6.61], [-2.06, 4.14, 6.61], [-4.15, 4.13, 8.43], [-2.06, 6.21, 8.55], [-2.07, 6.21, 10.64], [-4.14, 6.21, 10.64], [-2.06, 4.14, 10.64], [-4.14, 4.14, 12.69], [-2.07, 6.21, 12.69], [-2.07, 6.21, 14.76], [-4.14, 6.21, 14.76], [-2.07, 4.14, 14.76], [-4.14, 4.14, 16.83], [-2.07, 6.21, 16.83], [-2.07, 6.21, 18.9], [-4.14, 6.21, 18.9], [-2.07, 4.14, 18.9], [-4.18, 4.24, 21.0], [-2.03, 6.52, 20.92], [-2.03, 6.27, 23.02], [-4.11, 6.13, 22.79], [-2.1, 4.12, 22.58], [-4.08, 4.32, 24.76], [-2.09, 5.8, 24.95], [-2.07, 10.34, 6.6], [-4.14, 10.34, 6.61], [-2.06, 8.28, 6.61], [-4.15, 8.27, 8.43], [-2.06, 10.35, 8.55], [-2.07, 10.35, 10.64], [-4.14, 10.35, 10.64], [-2.06, 8.28, 10.64], [-4.14, 8.28, 12.69], [-2.07, 10.35, 12.69], [-2.07, 10.35, 14.76], [-4.14, 10.35, 14.76], [-2.07, 8.28, 14.76], [-4.14, 8.28, 16.83], [-2.07, 10.35, 16.83], [-2.07, 10.35, 18.9], [-4.14, 10.35, 18.9], [-2.07, 8.28, 18.9], [-4.11, 8.29, 20.86], [-2.35, 10.21, 20.99], [-2.09, 10.37, 23.08], [-4.13, 10.4, 23.52], [-2.1, 8.3, 23.43], [-4.32, 8.13, 24.9], [-1.61, 10.78, 25.08], [-6.21, 6.2, 6.6], [0.0, 2.06, 6.61], [-6.2, 4.14, 6.61], [4.13, 8.27, 8.43], [-6.2, 6.21, 8.55], [-6.21, 6.21, 10.64], [0.0, 2.07, 10.64], [-6.2, 4.14, 10.64], [0.0, 0.0, 12.69], [-6.21, 6.21, 12.69], [-6.21, 6.21, 14.76], [0.0, 2.07, 14.76], [-6.21, 4.14, 14.76], [0.0, 0.0, 16.83], [-6.21, 6.21, 16.83], [-6.21, 6.21, 18.9], [0.0, 2.07, 18.9], [-6.21, 4.14, 18.9], [-8.26, 4.14, 20.81], [-6.37, 6.15, 20.9], [-6.2, 6.26, 22.98], [-0.02, 2.17, 23.2], [-6.29, 4.15, 22.81], [-8.05, 4.31, 24.85], [-5.97, 6.14, 24.96], [2.07, 6.2, 6.6], [0.0, 6.2, 6.61], [-6.2, 8.28, 6.61], [-0.01, 4.13, 8.43], [2.07, 6.21, 8.55], [2.07, 6.21, 10.64], [0.0, 6.21, 10.64], [-6.2, 8.28, 10.64], [0.0, 4.14, 12.69], [2.07, 6.21, 12.69], [2.07, 6.21, 14.76], [0.0, 6.21, 14.76], [2.07, 4.14, 14.76], [0.0, 4.14, 16.83], [2.07, 6.21, 16.83], [2.07, 6.21, 18.9], [0.0, 6.21, 18.9], [2.07, 4.14, 18.9], [0.02, 4.13, 20.98], [2.21, 6.43, 21.02], [2.07, 6.19, 23.17], [0.03, 6.06, 22.84], [-5.96, 8.29, 22.68], [-0.32, 4.13, 24.85], [1.81, 5.46, 25.1], [-2.07, 2.07, 6.6], [0.0, 10.34, 6.61], [2.08, 8.28, 6.61], [-0.01, 8.27, 8.43], [-2.06, 2.07, 8.55], [-2.07, 2.07, 10.64], [-4.14, 2.07, 10.64], [2.08, 8.28, 10.64], [0.0, 8.28, 12.69], [-2.07, 2.07, 12.69], [-2.07, 2.07, 14.76], [0.0, 10.35, 14.76], [2.07, 8.28, 14.76], [0.0, 8.28, 16.83], [-2.07, 2.07, 16.83], [-2.07, 2.07, 18.9], [0.0, 10.35, 18.9], [2.07, 8.28, 18.9], [0.06, 8.25, 20.87], [-1.91, 1.74, 20.94], [-2.12, 2.08, 22.99], [-0.04, 10.2, 22.67], [2.07, 8.25, 23.51], [0.04, 8.77, 25.03], [-2.45, 2.41, 24.95], [-0.98, 1.0, 51.0], [-3.33, 2.19, 50.89], [-6.9, 3.97, 50.9], [-4.07, 10.32, 49.21], [0.06, 8.25, 49.21], [-2.01, 9.27, 47.58], [-4.07, 5.15, 47.58], [-0.97, 1.0, 45.95], [-5.11, 3.07, 45.95], [-3.04, 2.04, 44.31], [-7.18, 4.11, 44.31], [-4.08, 10.32, 42.69], [0.06, 8.25, 42.69], [-2.01, 9.28, 41.06], [-4.08, 5.14, 41.06], [-0.97, 1.0, 39.43], [-5.11, 3.07, 39.43], [-3.04, 2.04, 37.79], [-7.18, 4.11, 37.79], [-4.08, 10.32, 36.17], [0.06, 8.25, 36.17], [-2.01, 9.28, 34.55], [-4.08, 5.14, 34.55], [-0.97, 1.0, 32.91], [-5.11, 3.07, 32.91], [-3.05, 2.05, 31.25], [-7.17, 4.11, 31.26], [-4.11, 10.35, 29.66], [0.06, 8.23, 29.69], [-2.31, 8.71, 28.0], [-4.08, 5.14, 28.0], [-5.39, 2.85, 27.52], [-3.05, 7.21, 51.0], [-5.4, 8.4, 50.89], [-0.69, 6.04, 50.9], [-2.0, 4.11, 49.21], [-6.15, 6.18, 49.21], [0.06, 3.06, 47.58], [2.14, 7.22, 47.58], [-3.04, 7.21, 45.95], [1.1, 5.14, 45.95], [-5.11, 8.25, 44.31], [-0.97, 6.18, 44.31], [-2.01, 4.11, 42.69], [-6.15, 6.18, 42.69], [0.06, 3.07, 41.06], [2.13, 7.21, 41.06], [-3.04, 7.21, 39.43], [1.1, 5.14, 39.43], [-5.11, 8.25, 37.79], [-0.97, 6.18, 37.79], [-2.01, 4.11, 36.17], [-6.15, 6.18, 36.17], [0.06, 3.07, 34.55], [2.13, 7.21, 34.55], [-3.04, 7.21, 32.91], [1.1, 5.14, 32.91], [-5.12, 8.27, 31.26], [-0.97, 6.14, 31.25], [-1.97, 4.07, 29.6], [-6.11, 6.18, 29.69], [0.14, 3.06, 27.97], [2.4, 7.83, 27.97], [1.4, 5.4, 27.42]], "relaxed_positions_A": [[-2.07, 6.2, 6.6], [-4.14, 6.2, 6.61], [-2.06, 4.14, 6.61], [-4.15, 4.13, 8.43], [-2.06, 6.21, 8.55], [-2.07, 6.21, 10.64], [-4.14, 6.21, 10.64], [-2.06, 4.14, 10.64], [-4.14, 4.14, 12.69], [-2.07, 6.21, 12.69], [-2.07, 6.21, 14.76], [-4.14, 6.21, 14.76], [-2.07, 4.14, 14.76], [-4.14, 4.14, 16.83], [-2.07, 6.21, 16.83], [-2.07, 6.21, 18.9], [-4.14, 6.21, 18.9], [-2.07, 4.14, 18.9], [-4.17, 4.23, 20.98], [-2.02, 6.49, 20.93], [-2.03, 6.27, 23.03], [-4.11, 6.14, 22.8], [-2.1, 4.12, 22.62], [-4.07, 4.31, 24.73], [-2.1, 5.81, 24.97], [-2.07, 10.34, 6.6], [-4.14, 10.34, 6.61], [-2.06, 8.28, 6.61], [-4.15, 8.27, 8.43], [-2.06, 10.35, 8.55], [-2.07, 10.35, 10.64], [-4.14, 10.35, 10.64], [-2.06, 8.28, 10.64], [-4.14, 8.28, 12.69], [-2.07, 10.35, 12.69], [-2.07, 10.35, 14.76], [-4.14, 10.35, 14.76], [-2.07, 8.28, 14.76], [-4.14, 8.28, 16.83], [-2.07, 10.35, 16.83], [-2.07, 10.35, 18.9], [-4.14, 10.35, 18.9], [-2.07, 8.28, 18.9], [-4.11, 8.27, 20.85], [-2.33, 10.2, 21.0], [-2.1, 10.37, 23.06], [-4.12, 10.39, 23.52], [-2.11, 8.3, 23.43], [-4.33, 8.12, 24.89], [-1.63, 10.78, 25.1], [-6.21, 6.2, 6.6], [0.0, 2.06, 6.61], [-6.2, 4.14, 6.61], [4.13, 8.27, 8.43], [-6.2, 6.21, 8.55], [-6.21, 6.21, 10.64], [0.0, 2.07, 10.64], [-6.2, 4.14, 10.64], [0.0, 0.0, 12.69], [-6.21, 6.21, 12.69], [-6.21, 6.21, 14.76], [0.0, 2.07, 14.76], [-6.21, 4.14, 14.76], [0.0, 0.0, 16.83], [-6.21, 6.21, 16.83], [-6.21, 6.21, 18.9], [0.0, 2.07, 18.9], [-6.21, 4.14, 18.9], [-8.26, 4.15, 20.8], [-6.37, 6.16, 20.91], [-6.2, 6.26, 22.98], [-0.01, 2.16, 23.19], [-6.27, 4.14, 22.81], [-8.01, 4.29, 24.85], [-5.99, 6.11, 24.97], [2.07, 6.2, 6.6], [0.0, 6.2, 6.61], [-6.2, 8.28, 6.61], [-0.01, 4.13, 8.43], [2.07, 6.21, 8.55], [2.07, 6.21, 10.64], [0.0, 6.21, 10.64], [-6.2, 8.28, 10.64], [0.0, 4.14, 12.69], [2.07, 6.21, 12.69], [2.07, 6.21, 14.76], [0.0, 6.21, 14.76], [2.07, 4.14, 14.76], [0.0, 4.14, 16.83], [2.07, 6.21, 16.83], [2.07, 6.21, 18.9], [0.0, 6.21, 18.9], [2.07, 4.14, 18.9], [0.01, 4.13, 20.96], [2.2, 6.42, 21.03], [2.08, 6.19, 23.16], [0.03, 6.07, 22.89], [-5.96, 8.28, 22.71], [-0.32, 4.14, 24.82], [1.83, 5.47, 25.12], [-2.07, 2.07, 6.6], [0.0, 10.34, 6.61], [2.08, 8.28, 6.61], [-0.01, 8.27, 8.43], [-2.06, 2.07, 8.55], [-2.07, 2.07, 10.64], [-4.14, 2.07, 10.64], [2.08, 8.28, 10.64], [0.0, 8.28, 12.69], [-2.07, 2.07, 12.69], [-2.07, 2.07, 14.76], [0.0, 10.35, 14.76], [2.07, 8.28, 14.76], [0.0, 8.28, 16.83], [-2.07, 2.07, 16.83], [-2.07, 2.07, 18.9], [0.0, 10.35, 18.9], [2.07, 8.28, 18.9], [0.06, 8.25, 20.85], [-1.93, 1.76, 20.95], [-2.11, 2.07, 23.01], [-0.04, 10.19, 22.71], [2.08, 8.25, 23.51], [0.04, 8.76, 25.0], [-2.45, 2.41, 24.97], [-0.98, 1.0, 51.0], [-3.34, 2.19, 50.89], [-6.9, 3.97, 50.9], [-4.08, 10.32, 49.2], [0.06, 8.25, 49.2], [-2.02, 9.27, 47.58], [-4.08, 5.15, 47.58], [-0.98, 1.0, 45.94], [-5.12, 3.07, 45.94], [-3.05, 2.04, 44.3], [-7.19, 4.11, 44.3], [-4.08, 10.32, 42.68], [0.06, 8.25, 42.68], [-2.01, 9.28, 41.06], [-4.08, 5.14, 41.06], [-0.98, 1.0, 39.42], [-5.12, 3.07, 39.42], [-3.05, 2.04, 37.79], [-7.19, 4.11, 37.79], [-4.08, 10.32, 36.16], [0.06, 8.25, 36.16], [-2.01, 9.28, 34.54], [-4.08, 5.14, 34.54], [-0.98, 1.0, 32.91], [-5.12, 3.07, 32.91], [-3.06, 2.05, 31.28], [-7.18, 4.09, 31.29], [-4.09, 10.33, 29.65], [0.06, 8.24, 29.68], [-2.29, 8.71, 28.03], [-4.09, 5.18, 28.02], [-5.39, 2.87, 27.44], [-3.05, 7.21, 51.0], [-5.41, 8.4, 50.89], [-0.69, 6.04, 50.9], [-2.01, 4.11, 49.2], [-6.15, 6.18, 49.2], [0.05, 3.06, 47.58], [2.13, 7.22, 47.58], [-3.05, 7.21, 45.94], [1.09, 5.14, 45.94], [-5.12, 8.25, 44.3], [-0.98, 6.18, 44.3], [-2.01, 4.11, 42.68], [-6.15, 6.18, 42.68], [0.06, 3.07, 41.06], [2.13, 7.21, 41.06], [-3.05, 7.21, 39.42], [1.09, 5.14, 39.42], [-5.12, 8.25, 37.79], [-0.98, 6.18, 37.79], [-2.01, 4.11, 36.16], [-6.15, 6.18, 36.16], [0.06, 3.07, 34.54], [2.13, 7.21, 34.54], [-3.05, 7.21, 32.91], [1.09, 5.14, 32.91], [-5.12, 8.27, 31.29], [-0.97, 6.15, 31.27], [-2.0, 4.09, 29.6], [-6.13, 6.17, 29.7], [0.1, 3.03, 28.0], [2.41, 7.79, 28.0], [1.41, 5.35, 27.39]], "largest_force_eV_per_A": 0.016}, "notes_on_the_results": {"warnings": ["HgCdTe₂'s bare levels, and so the dipole, are those of its partly filled plane, and may be far from a real surface's. So may the line-up, where the crystals hardly bond.", "Alone, the slab of HgCdTe₂ has rearranged, moving an atom of Hg by 1.5 Å, much as in the joined cell. Its bare levels are that slab's, and the work is measured against it."]}, "run_times": ["structure search with the learned potential PET-MAD and D3 (189 atoms): 527 s on 16 vCPUs (AMD EPYC).", "r²SCAN+rVV10 potentials and edges of a bulk crystal in our DFT code, 2 runs (4 to 5 atoms): 4 s each on 16 vCPUs (AMD EPYC).", "HSE06 band edges of a bulk crystal in our DFT code, 2 runs (4 to 5 atoms): 7 to 8 s each on 16 vCPUs (AMD EPYC).", "r²SCAN+rVV10 relaxation of a slab in our DFT code, 5 runs (64 to 189 atoms): 76 to 1,325 s each on 16 vCPUs (AMD EPYC).", "r²SCAN+rVV10 single point of a slab in our DFT code, 5 runs (64 to 189 atoms): 35 to 276 s each on 16 vCPUs (AMD EPYC)."]}